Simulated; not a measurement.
{"property": "segregation of a dopant, solute or vacancy to a planar fault", "host": "GaSb", "host_structure": "zinc-blende", "fault": "intrinsic stacking fault on (1 1 1)", "guest": "Zr on a site of Ga, at a charge of +1", "series": ["Guests on sites of Ga at the intrinsic stacking fault on (1 1 1) in zinc-blende GaSb"], "definition": "A segregation energy is that of the cell with the guest at a site, less that with it at the reference, 13.7 Å from the fault's middle. A negative one means that the fault binds the guest. The cell has a uniform background of opposite charge, and no free carriers. The record is for this charge alone, which needn't be the stable one. The fault is polar: in r²SCAN an electron's potential energy steps by −0.018 eV across it, as the height rises towards the cation face. So a positive guest lies 0.018 eV higher anywhere above the fault, until free carriers screen the step. Its energies are shifted to count from the crystal on the other side, with the repeated cell's own field taken out. Every method takes r²SCAN's step, so they agree more than they otherwise would.", "method": "r²SCAN, with plane waves and PAW, in a fixed periodic cell of 192 sites, in which the faults lie 28 Å apart and the guest 15.0 Å from its images. The learned potential PET-MAD, which knows no charge, relaxed 20 starts, with the guest or its neighbours pushed off each site. r²SCAN relaxed every atom, from each ideal site, shaken and without symmetry. The plane waves faded out smoothly about a cutoff of 360 eV, with Gaussian smearing of 0.01 eV, and energies are taken to zero width. The k-mesh was 2×2×1, shifted off Γ. The DFT code's search for lower electronic states ran on each final structure, and included magnetic ones. HSE06 and PBEsol repeated the main sites as single points on r²SCAN's structures, at 300 and 300 eV. The structures were scaled by 0.997 for PBEsol, which brings the pure host to that functional's own volume. There is no spin–orbit coupling, and no vibration or temperature. Neighbours are listed out to 3.24 Å, or to 1.22 times the nearest one's distance if that is more.", "known_errors": "No segregation energy has been checked against a measurement. Wider or longer cells moved ten guests' energies by 0.003 eV (3%) on average, and at most by 0.019. A search with about three times the starts, and harder shakes, changed one of 32 cases drawn at random by over 0.01 eV: an interstitial H, by 0.08. None of those guests had a lone pair.", "segregation_energy_on_the_site_nearest_the_fault's_middle_eV": {"r2SCAN": -0.169, "HSE06": -0.147, "PBEsol": -0.185}, "agreement": "The methods agree on the sign. They span 0.038, or 23% of their mean size.", "sites": [{"height_ang": 0.45, "segregation_energy_eV": {"r2SCAN": -0.169, "HSE06": -0.147, "PBEsol": -0.185}, "r2SCAN": {"without_the_guest": {"stacking": "hexagonal", "neighbours_ang": "3 Sb at 2.658, 1 Sb at 2.669", "bader_charge_e": 0.38}, "neighbours_ang": "4 Sb at 2.810", "move_off_the_site_ang": 0.06, "bader_charge_e": 1.55, "gap_on_a_mesh_that_misses_the_band_edges_eV": 0.71}}, {"height_ang": -3.12, "segregation_energy_eV": {"r2SCAN": -0.111, "HSE06": -0.098, "PBEsol": -0.125}, "r2SCAN": {"without_the_guest": {"stacking": "hexagonal", "neighbours_ang": "3 Sb at 2.656, 1 Sb at 2.670", "bader_charge_e": 0.38}, "neighbours_ang": "1 Sb at 2.792, 3 Sb at 2.809", "move_off_the_site_ang": 0.02, "bader_charge_e": 1.54, "gap_on_a_mesh_that_misses_the_band_edges_eV": 0.73}}, {"height_ang": 4.0, "segregation_energy_eV": {"r2SCAN": -0.063}, "r2SCAN": {"without_the_guest": {"stacking": "cubic", "neighbours_ang": "4 Sb at 2.656", "bader_charge_e": 0.38}, "neighbours_ang": "3 Sb at 2.808, 1 Sb at 2.823", "move_off_the_site_ang": 0.1, "bader_charge_e": 1.55, "gap_on_a_mesh_that_misses_the_band_edges_eV": 0.62}}, {"height_ang": 11.08, "segregation_energy_eV": {"r2SCAN": 0.018}, "r2SCAN": {"without_the_guest": {"stacking": "cubic", "neighbours_ang": "4 Sb at 2.655", "bader_charge_e": 0.38}, "neighbours_ang": "4 Sb at 2.807", "move_off_the_site_ang": 0.0, "bader_charge_e": 1.55, "gap_on_a_mesh_that_misses_the_band_edges_eV": 0.58}}, {"height_ang": -13.74, "role": "the reference", "stands_at_eV": 0.0, "r2SCAN": {"without_the_guest": {"stacking": "cubic", "neighbours_ang": "4 Sb at 2.655", "bader_charge_e": 0.38}, "neighbours_ang": "4 Sb at 2.807", "move_off_the_site_ang": 0.01, "bader_charge_e": 1.55, "gap_on_a_mesh_that_misses_the_band_edges_eV": 0.58}}], "clean_fault_r2SCAN": {"energy_mJ_per_m2": 48.8, "expansion_along_the_normal_ang": 0.031, "volume_for_each_site_ang3": 28.86}, "perfect_crystal_r2SCAN": {"space_group": "F-43m (216)", "unstrained_cell_to_which_the_indices_refer": {"a_ang": 6.132, "b_ang": 6.132, "c_ang": 6.132, "alpha": 90.0, "beta": 90.0, "gamma": 90.0}, "bulk_modulus_at_fixed_shape_and_sites_GPa": 54, "unstrained_gap_eV": 0.42}, "structures_r2SCAN": {"about": "The atoms are those nearest the guest, in Å from it, with z along the fault's normal.", "cell_ang": [[13.009, -7.511, 0.0], [0.0, 15.021, 0.0], [0.0, 0.0, 28.356]], "at_a_height_of_0.45_ang": ["Zr 0.000 0.000 0.000", "Sb -2.310 -1.333 -0.886", "Sb 0.004 0.002 2.810", "Sb 0.003 2.667 -0.885", "Sb 2.311 -1.331 -0.885", "Ga -2.198 -1.269 -3.564", "Sb 0.002 0.001 -4.377", "Ga 0.003 2.542 -3.564", "Ga 2.203 -1.269 -3.564", "Ga -2.186 -3.824 0.077", "Ga -4.404 0.019 0.077", "Ga 2.191 -3.823 0.077", "Ga -2.216 3.809 0.077", "Ga 2.221 3.808 0.077", "Ga 4.408 0.019 0.077", "Ga -2.203 -1.272 3.648", "Ga 0.004 2.551 3.648", "Ga 2.211 -1.272 3.648"], "at_the_reference": ["Zr 0.000 0.000 0.000", "Sb 0.003 0.002 2.807", "Sb 0.002 -2.644 -0.942", "Sb -2.289 1.324 -0.942", "Sb 2.292 1.322 -0.939", "Ga -2.212 -3.799 0.013", "Ga -4.396 -0.016 0.013", "Ga 2.216 -3.800 0.014", "Ga -2.183 3.819 0.013", "Ga 2.186 3.818 0.014", "Ga 4.400 -0.016 0.014", "Ga -2.212 -1.277 3.587", "Ga 2.218 -1.277 3.587", "Ga 0.003 2.560 3.587", "Ga -2.183 1.263 -3.614", "Ga 0.003 -2.524 -3.614", "Ga 2.189 1.263 -3.613"]}, "run_times": ["r²SCAN relaxation of the perfect crystal, in the DFT code (2 atoms): 9 s on 8 vCPUs (AMD EPYC).", "r²SCAN relaxation of a fault, with single points of it and of the perfect crystal, in the DFT code, 2 runs (16 to 28 atoms): 70 to 165 s each on 16 vCPUs (AMD EPYC).", "a search of a guest's sites and forms on the learned potential PET-MAD (192 atoms): 93 s on 16 vCPUs (AMD EPYC).", "r²SCAN runs of the wide cell without a guest, in the DFT code, 2 runs (192 atoms): 76 to 234 s each on 16 vCPUs (AMD EPYC, AMD EPYC 9755).", "r²SCAN relaxation and single point of a guest at one site, in the DFT code, 5 runs (192 atoms): 580 to 1,237 s each on 16 vCPUs (AMD EPYC, Intel Xeon).", "HSE06 single points on r²SCAN's structures, in the DFT code (192 atoms): 91 s on one H100.", "PBEsol search for the perfect crystal's volume, in the DFT code (2 atoms): 5 s on 8 vCPUs (AMD EPYC).", "PBEsol single points on r²SCAN's structures, in the DFT code, 3 runs (192 atoms): 277 to 516 s each on 16 vCPUs (AMD EPYC 9755, Intel Xeon 6975P-C)."]}